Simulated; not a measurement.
{"formula": "LaPd2Al4", "space_group": "Pnma", "property": "plasma frequency and Fermi velocity", "method": {"name": "r²SCAN", "program": "The DFT code and BoltzTraP2 26.3.1", "known_error": "In our tests on 28 metals, its plasma frequencies missed the measured ones by 13% in the median and were mostly too high, most of all in the magnets Fe and FeSn, at 1.7 and 2.6 times the measured."}, "notes": ["BoltzTraP2 interpolated the bands from 528 irreducible k-points. The sums over the Fermi surface are at 300 K, without spin–orbit coupling. The plasma frequency is Drude's, unscreened. All electrons are taken to have one mean free path λ, which isn't calculated. Correlations that make electrons heavier are left out."], "caution": "The crystal's structure or ground state is in some doubt; see the notes after the results.", "values": {"plasma_frequency_eV": 3.66, "rms_fermi_velocity_1e5_m_per_s": 5.04, "resistivity_times_mean_free_path_1e-16_ohm_m2": 19.7, "lowest_plasma_frequency_eV": 2.56, "highest_plasma_frequency_eV": 5.1, "resistivity_times_mean_free_path_along_best_axis_1e-16_ohm_m2": 11.0, "resistivity_times_mean_free_path_along_worst_axis_1e-16_ohm_m2": 34.2}, "structure": {"cell": {"a": 17.356, "b": 4.239, "c": 7.16}, "sites": [["La", "4c", 0.1167, 0.25, 0.0144], ["Pd", "4c", 0.2362, 0.25, 0.5465], ["Pd", "4c", 0.4635, 0.25, 0.8391], ["Al", "4c", 0.0965, 0.25, 0.5016], ["Al", "4c", 0.2977, 0.25, 0.2309], ["Al", "4c", 0.311, 0.25, 0.8497], ["Al", "4c", 0.4585, 0.25, 0.2154]], "relaxed_in": "r²SCAN", "starting_structure": "a guess, made by putting other elements into a known structure and scaling its cell"}, "ground_state": {"method": "r²SCAN", "program": "dft", "energy_above_hull_meV_per_atom": 2, "magnetic_order": "none"}, "notes_on_the_results": {"notes": ["The plasma frequency is 5.10 eV along b, 2.77 along a and 2.56 along c, with a root mean square of 3.66. On their own k-mesh, these sums have 0.38 states per eV and atom at the Fermi level.", "The resistivity times λ is 11.0 × 10⁻¹⁶ Ω m² along b, 31.1 along a and 34.2 along c, with a harmonic mean of 19.7.", "The remaining notes are on the crystal's structure and ground state.", "The crystal's relaxation moved far from the starting structure."]}, "run_times": {"this_property": ["r²SCAN single point with band energies, 7 runs (28 atoms, 100 k-points): from 25 s (bands at 36 k-points) to 2.0 min (bands at 528 k-points) on 16 vCPUs (Intel Xeon), summing to 9.1 min.", "BoltzTraP2, band interpolation and Boltzmann transport, 4 runs (28 atoms, 14 bands): from 4 s (36 irreducible k-points) to 6 s (528 irreducible k-points) on 4 vCPUs (Intel Xeon), summing to 18 s.", "Together these used 2.4 vCPU-hours."]}}